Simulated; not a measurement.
{"formula": "Na5TlSe4", "space_group": "P2_1/m", "property": "orbital make-up of the electronic states", "method": {"name": "r²SCAN+rVV10, with Löwdin's projections of the states", "program": "our DFT code", "known_error": "In our tests on 61 crystals, our DFT code and VASP agreed within 0.05 eV on a centre and 1 point on a share nine times in ten, but another choice of orbitals often changes a share by 10 to 60% of itself, and typically moves a centre by 0.1 eV, or by 0.3 for an early metal's d and 0.7 for a metal's p."}, "notes": ["Our DFT code projects the states on free atoms' orbitals, made orthogonal by Löwdin's method, and our own script averages over energy, so counts and shares are approximate.", "A shell's centre is the mean energy of the middle 80% of its filled states, over all its element's atoms, and its marks are the means around their 10% and 90% points. Its count includes its share of the bonds, so a formally empty shell has one too.", "Energies are from the valence-band top, and states are counted down to −17 eV. A shell may have gaps between its marks, so its centre is a mean and needn't be a level. Weight in a distant band can pull a mark far out, and the centre too.", "The shares of the highest filled and the lowest empty state are means over any states that are degenerate with them. Those within 0.3 eV can differ, since a flatter band nearby can outweigh that state.", "The rest of the states lies in shells that aren't named, such as most elements' outer s, or in no orbital, as between the atoms. At the lowest empty state it is so large that the named shells are a poor description. Most metals' empty p shells aren't projected on, so their neighbours' counts and shares take in part of that weight.", "These states are calculated without spin–orbit coupling, which would split Se 4p and Tl 6p.", "The remaining notes are on the crystal's structure and ground state.", "The gap in r²SCAN+rVV10 is typically 20 to 30% too narrow, by our tests."], "structure": {"cell": {"a": 6.97, "b": 9.23, "c": 8.073, "beta": 90.38}, "sites": [["Na", "2a", 0, 0, 0], ["Na", "2e", 0.0103, 0.25, 0.4826], ["Na", "2e", 0.3365, 0.25, 0.8353], ["Na", "4f", 0.3471, 0.5126, 0.3341], ["Tl", "2e", 0.6354, 0.25, 0.1704], ["Se", "2e", 0.2512, 0.25, 0.175], ["Se", "2e", 0.7707, 0.25, 0.8618], ["Se", "4f", 0.227, 0.5148, 0.6714]], "relaxed_in": "r²SCAN+rVV10", "starting_structure": "a guess, made by putting other elements into another crystal's structure, and relaxing or resizing it with learned potentials"}, "values": {"filled_shells": {"Tl 6s": {"electrons_per_atom": 1.2, "centre_eV": -6.02, "lower_mark_eV": -11.3, "upper_mark_eV": -5.4}, "Tl 6p": {"electrons_per_atom": 1.6, "centre_eV": null, "lower_mark_eV": null, "upper_mark_eV": -1.4}, "Se 4p": {"electrons_per_atom": 5.0, "centre_eV": -1.23, "lower_mark_eV": -2.8, "upper_mark_eV": -0.4}}, "shares_within_0.3_eV_of_the_valence_band_top_percent": {"Se 4p": 97, "Tl 6p": 1, "the rest": 3}, "shares_within_0.3_eV_of_the_conduction_band_bottom_percent": {"Se 4p": 45, "Tl 6s": 20, "Tl 6p": 1, "the rest": 34}, "shares_of_the_highest_filled_state_percent": {"Se 4p": 97, "Tl 6p": 1, "the rest": 2}, "shares_of_the_lowest_empty_state_percent": {"Se 4p": 35, "Tl 6s": 17, "Tl 6p": 1, "the rest": 48}}, "ground_state": {"method": "r²SCAN+rVV10", "program": "our DFT code", "energy_above_hull_meV_per_atom": 0, "magnetic_order": "none"}, "notes_on_the_results": {"notes": ["Part of Tl 6p lies far down, among the s bands, which pull its lower mark down to −12.0 eV, and can pull its centre too, which comes out at −4.19 eV, so neither is given as a value."]}, "run_times": {"this_property": ["Our DFT code, r²SCAN+rVV10 single point with density of states (20 atoms, 36 k-points, 336-point k-mesh for the density of states): 85 s on 16 vCPUs (Intel Xeon)."]}}